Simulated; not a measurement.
{"series": "Paramagnetic Rh on a site of a group-IV crystal, at the charge -1, with S = 1", "what_changes": "the host or the site, and with them perhaps the atom that holds the spin", "about": "These values are gathered from the members' own records, and the series may have further members that aren't given here. A pair of members is compared in the methods that have both. The methods disagree on it if two put it in opposite orders, each by more than any stated margin, and it's otherwise too close to tell if one is within that margin. Signs are counted likewise. A percentage is null where the mean size is within the margin. Agreement between methods doesn't show that they're right.", "quantities": [{"quantity": "the isotropic hyperfine coupling of ¹⁰³Rh, in MHz", "methods_and_checks": ["These are calculated by DFT in VASP, in HSE06, a dielectric-dependent PBE0, r²SCAN and PBEsol, all at HSE06's static structure, with no spin–orbit coupling. Even in the hybrids, a small isotropic part can be off by tens of per cent or more for that reason, as each record's tests on radicals show. Each cell has one k-point. For the same spin density a coupling goes as 1/S. Against measured couplings, HSE06's median error in size was 7% for nuclei other than transition-metal guests' own, which passed our check, and 39% for those, which missed it: d³ and d⁵ ions were too small, and the d⁷ and d⁸ ions of Co, Ni and Cu too large."], "members": [{"member": "Rh_Si(-1) in 3C-SiC", "note": "another state is close; its own record has a further note", "HSE06": 14.0, "DD-PBE0": 10.6, "r²SCAN": 13.4, "PBEsol": 2.83}, {"member": "Rh_Si(-1) in 4H-SiC", "note": "on the hexagonal site of Si; another state is close"}]}, {"quantity": "the net spin in the space that is nearer to the guest than to any other atom, in electrons", "methods_and_checks": ["These are calculated by DFT in VASP, in HSE06, a dielectric-dependent PBE0, r²SCAN and PBEsol, all at HSE06's static structure, with no spin–orbit coupling. Even in the hybrids, a small isotropic part can be off by tens of per cent or more for that reason, as each record's tests on radicals show. Each cell has one k-point. For the same spin density a coupling goes as 1/S. Against measured couplings, HSE06's median error in size was 7% for nuclei other than transition-metal guests' own, which passed our check, and 39% for those, which missed it: d³ and d⁵ ions were too small, and the d⁷ and d⁸ ions of Co, Ni and Cu too large."], "members": [{"member": "Rh_Si(-1) in 3C-SiC", "note": "another state is close; its own record has a further note", "HSE06": 0.645, "DD-PBE0": 0.516, "r²SCAN": 0.458, "PBEsol": 0.27}, {"member": "Rh_Si(-1) in 4H-SiC", "note": "on the hexagonal site of Si; another state is close", "HSE06": 0.924, "DD-PBE0": 0.861, "r²SCAN": 0.857, "PBEsol": 0.73}], "agreement": {"margin": 0.02, "all methods": {"on_each_member's_sign": {"agree": 2, "disagree": 0}, "on_each_pair's_order": {"agree": 1, "disagree": 0}}, "DD-PBE0 against HSE06": {"on_each_member's_sign": {"agree": 2, "disagree": 0}, "on_each_pair's_order": {"agree": 1, "disagree": 0}, "mean_difference": -0.096, "mean_absolute_difference_as_percent_of_the_mean_size": 12.2, "mean_absolute_difference_in_changes_between_members_as_percent_of_their_mean_size": 23.7}, "r²SCAN against HSE06": {"on_each_member's_sign": {"agree": 2, "disagree": 0}, "on_each_pair's_order": {"agree": 1, "disagree": 0}, "mean_difference": -0.127, "mean_absolute_difference_as_percent_of_the_mean_size": 16.2, "mean_absolute_difference_in_changes_between_members_as_percent_of_their_mean_size": 43.0}, "PBEsol against HSE06": {"on_each_member's_sign": {"agree": 2, "disagree": 0}, "on_each_pair's_order": {"agree": 1, "disagree": 0}, "mean_difference": -0.285, "mean_absolute_difference_as_percent_of_the_mean_size": 36.3, "mean_absolute_difference_in_changes_between_members_as_percent_of_their_mean_size": 64.9}}}]}